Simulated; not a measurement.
{"material": "P6/mmm YSi₂(10-10) on Pnma PrScO₃(101)", "family": "metals on semiconductors and insulators", "design": {"substrate": "PrScO3", "film": "YSi2 P6/mmm", "fit": 1}, "method": "One abrupt interface between two stoichiometric slabs in vacuum, at 0 K, with the film strained to the substrate. Indices are on the axes of each space group's standard setting. Each crystal was relaxed beforehand in r²SCAN+rVV10 in VASP. The learned potential PET-MAD ranked its faces and endings, and with D3 chose the arrangement, and but for magnetic metals and some other magnets set the film's thinning and inner displacements and each slab's far face, which DFT holds as they are. r²SCAN+rVV10 in our DFT code (PAW, 480 eV, dipole correction) relaxed up to 6 Å on each side of the interface, and the same atoms of each slab alone, for up to three pairs of endings. The values are those of the pair with the highest work of separation less the cost of its two cuts, which is the potential's less what the bare slabs gain in DFT. Band edges are those of the unstrained bulk crystals in HSE06, plus any spin–orbit shift from r²SCAN in VASP, lined up by the atoms' potentials in each slab's middle, and followed to the interface along any field there.", "check_against_measurements": {"summary": "The barriers were compared with published measurements on 249 pairs, whatever face was measured and with a pair's two barriers related by its measured gap, and were 0.45 eV off for electrons and 0.53 for holes (root mean square), with the largest misses on wide gaps. Their differences between two substrates under one metal beat predicting none, though for electrons only narrowly without the gaps of over 5 eV, but those between two metals on one substrate didn't: they were 0.44 eV off against 0.38, though 70% of those measured at 0.2 eV or more had the right sign. The works were compared with those of 62 pairs, mostly from liquid drops on ceramics or glass and then raised by 28% (the median by which the solid metals' calculated surface energies exceed their liquids' measured surface tensions), and were 0.76 J/m² too high on average, most of all on nitrides, SiC and diamond, and their differences were worse than predicting none (1.04 against 0.54 J/m²). The dipole is unchecked. Where two metals' barriers were calculated to differ by 0.65 eV or more, the measured difference was typically a third of that, so a ranking of metals is the calculation's, and may not hold in real contacts. The 25 electron barriers that were calculated at 0.6 eV or less, with 1.5 eV or more for holes, were 0.5 eV too low on average. About a fifth of the library was added after this comparison: most of its magnets, ordered alloys and semimetals, every crystal of over 24 atoms, and those with Pr, Nd or a noble gas. Eleven electron barriers with those metals, seven of them Cr's, were then 0.77 eV off, or 0.43 without Cr on BN, which was 2.2 eV too low. Three more were stopped unfinished.", "properties": {"electron barrier": {"bar": "missed, with an error in a change of substrate of 0.63 eV, against a bar of 0.40 and 1.31 for predicting no change", "least_change_taken_as_resolved": "0.65 eV"}, "hole barrier": {"bar": "missed, with an error in a change of substrate of 0.80 eV, against a bar of 0.40 and 1.71 for predicting no change", "least_change_taken_as_resolved": "0.8 eV"}}, "failed": {"a barrier's change between two metals on one substrate": "an error of 0.44 eV, against a bar of 0.40 and 0.38 for predicting no change", "work of separation": "an error in a change of 1.04 J/m², against a bar of 0.45 and 0.54 for predicting no change"}}, "known_limit": "Against measurements of liquid metals on crystals with a gap, this method's works of separation did worse than predicting no change. They are those of ideal, clean faces, and can be many times the measured ones, above all on diamond, SiC and nitrides.", "warnings": ["The 4f electrons of Pr are held in the core, as for a trivalent atom, by pslibrary's PAW files with an added f projector that was set by agreement with VASP.", "In real PrScO₃, 4f levels can lie inside this gap, which may then be narrower by over 1 eV, with a higher valence edge, and neither code has them.", "Nothing tests how far the two crystals would react in time, or whether this interface could be grown. Other faces, endings or oxygen contents can give very different values."], "caution": "Some of these results are doubtful; see the notes after them.", "substrate": {"formula": "PrScO3", "space_group": "Pnma", "lattice_lengths_A": [5.805, 8.038, 5.608], "face": "(101)", "cells_in_the_ending": 1, "outer_planes_before_relaxing": "O₃, Sc₄O at 0.5 Å, O₃ at 0.9 Å, Pr₂O₄ at 2.3 Å (the cut goes through a plane of O₄, and leaves it partly filled, with O₃)", "on_the_relaxed_bare_face": "each element's outermost atom lies at a depth of 0.0 Å for O, 0.2 Å for Sc and 1.9 Å for Pr", "hse06_gap_eV": 6.07, "r2scan_rvv10_gap_without_spin_orbit_coupling_eV": 4.87, "spin_orbit_coupling_included": true, "bare_ionisation_energy_eV": 5.91, "bare_electron_affinity_eV": -0.15}, "film": {"formula": "YSi2", "space_group": "P6/mmm", "lattice_lengths_A": [4.067, 4.067, 3.975], "face": "(10-10)", "cells_in_the_ending": 1, "outer_planes_before_relaxing": "Si, Y at 1.2 Å, Si at 2.3 Å", "on_the_relaxed_bare_face": "each element's outermost atom lies at a depth of 0.0 Å for Si and 1.1 Å for Y", "note": "The lattice lengths are the unstrained crystal's, and the bare levels the strained film's.", "bare_work_function_eV": 4.55}, "fit": "4 cells of YSi₂(10-10) on 1 of PrScO₃(101), with [0001] along [010], in 64.9 Å² and 148 atoms; the film is strained by +1.1% and −0.8% in the plane and +0.4% along its normal", "values": {"electron_barrier_eV": 1.85, "hole_barrier_eV": 4.22, "work_of_separation_J_per_m2": 1.78, "shortest_distance_across_A": 1.69, "interface_dipole_eV": 2.86}, "standard_errors": {}, "definitions": {"electron_barrier_eV": "The substrate's conduction edge less the Fermi level.", "hole_barrier_eV": "The Fermi level less the substrate's valence edge.", "work_of_separation_J_per_m2": "The energy to part the interface into two relaxed slabs, with the film still strained.", "shortest_distance_across_A": "The shortest distance between an atom of the substrate and one of the film.", "interface_dipole_eV": "How far joining raises the film's levels against the substrate's, from where a common vacuum level puts them."}, "search": ["the learned potential PET-MAD, with D3's dispersion, relaxed 30 placings of 3 pairs of endings, and has a work of separation of 1.77 J/m² for this one", "PrScO₃ ends, before relaxing and in one cell of its face, in O₃, Sc₄O at 0.5 Å, O₃ at 0.9 Å, Pr₂O₄ at 2.3 Å (the cut goes through a plane of O₄, and leaves it partly filled, with O₃)", "YSi₂ ends, before relaxing and in one cell of its face, in Si, Y at 1.2 Å, Si at 2.3 Å", "the potential has no spin, and was given La in place of Pr"], "other_endings": ["in the same DFT with PrScO₃ ending in O, Pr₂O₄ at 1.4 Å, Pr₂ at 1.7 Å, O₄ at 3.1 Å (the cut goes through a plane of O₄, and leaves it partly filled, with O), which ranks 0.12 J/m² behind: electron barrier 2.40 eV, hole barrier 3.67 eV, dipole +1.97 eV and work of separation 1.65 J/m², with a bare ionisation energy of 6.25 eV for PrScO₃ and Si–O nearest across (its joined cell's furthest atom, of Si, moved 2.43 Å; less sure, for a rearranged joined cell)", "in the same DFT with PrScO₃ ending in Pr₂O₂, O₄ at 1.6 Å, Sc₄O at 2.1 Å, O₃ at 2.5 Å (the cut goes through a plane of Pr₄O₄, and leaves it partly filled, with Pr₂O₂), which ranks 0.74 J/m² behind: electron barrier 2.60 eV, hole barrier 3.47 eV, dipole +2.28 eV and work of separation 1.05 J/m², with a bare ionisation energy of 5.74 eV for PrScO₃ and Si–O nearest across (its joined cell's furthest atom, of O, moved 0.44 Å)"], "bonding": "shortest distance across 1.69 Å (Si–O, the film's atom first); contacts within 1.17 times their covalent radii and 0.7 Å of both atoms' shortest: Si–O 4.6 per nm² at 1.69–1.70 Å, Si–Sc 9.2 per nm² at 2.87–2.91 Å", "structure": {"cell_A": [[8.038, 0.0, 0.0], [0.0, 8.071, 0.0], [0.0, 0.0, 48.0]], "symbols": "O Pr Pr O O O O Pr Pr O O O O Sc Sc Sc Sc O O O O Pr Pr O O O O Pr Pr O O O O Sc Sc Sc Sc O O O O Pr Pr O O O O Pr Pr O O O O Sc Sc Sc Sc O O O O Pr Pr O O O O Pr Pr O O O O Sc Sc Sc Sc O O O O Pr Pr O O O O Pr Pr O O O O Sc Sc Sc Sc O O O Si Y Si Si Y Si Si Y Si Si Y Si Si Y Si Si Y Si Si Y Si Si Y Si Si Y Si Si Y Si Si Y Si Si Y Si Si Y Si Si Y Si Si Y Si Si Y Si", "substrate_atoms": 100, "positions_from_the_learned_potential_A": [[2.01, 2.83, 6.89], [2.01, 4.88, 7.72], [2.01, 0.9, 7.91], [4.58, 3.85, 8.17], [7.47, 3.85, 8.18], [3.65, 6.98, 8.03], [0.37, 6.97, 8.03], [6.03, 1.95, 8.35], [6.03, 5.67, 8.34], [6.03, 7.88, 9.5], [3.65, 1.5, 9.61], [0.38, 1.5, 9.62], [2.01, 4.11, 9.87], [8.03, 7.53, 10.01], [0.01, 3.55, 10.14], [4.01, 3.55, 10.14], [4.03, 7.53, 10.01], [6.03, 2.92, 10.42], [4.5, 5.55, 10.5], [7.57, 5.55, 10.51], [2.01, 7.37, 10.6], [2.01, 1.38, 11.88], [2.01, 5.43, 11.98], [4.42, 7.98, 12.12], [7.64, 7.98, 12.12], [3.59, 3.18, 12.14], [0.43, 3.17, 12.15], [6.03, 5.84, 12.29], [6.03, 1.66, 12.4], [6.03, 3.87, 13.59], [3.58, 5.63, 13.76], [0.44, 5.63, 13.76], [2.01, 0.14, 13.89], [0.0, 3.62, 14.16], [0.0, 7.66, 14.16], [4.02, 7.66, 14.16], [4.02, 3.62, 14.16], [6.03, 7.1, 14.43], [4.46, 1.61, 14.56], [7.6, 1.61, 14.56], [2.01, 3.37, 14.73], [2.01, 5.54, 15.9], [2.01, 1.39, 16.02], [4.46, 4.09, 16.17], [7.6, 4.09, 16.17], [3.58, 7.32, 16.18], [0.44, 7.32, 16.18], [6.03, 1.95, 16.34], [6.03, 5.88, 16.45], [6.03, 8.05, 17.62], [3.58, 1.73, 17.79], [0.44, 1.73, 17.79], [2.01, 4.32, 17.92], [0.0, 7.79, 18.19], [0.0, 3.76, 18.19], [4.02, 3.76, 18.19], [4.02, 7.79, 18.19], [6.03, 3.2, 18.46], [4.46, 5.79, 18.59], [7.6, 5.79, 18.59], [2.01, 7.54, 18.76], [2.01, 1.64, 19.94], [2.01, 5.57, 20.05], [4.46, 0.19, 20.2], [7.6, 0.19, 20.2], [3.58, 3.43, 20.21], [0.44, 3.43, 20.21], [6.03, 6.12, 20.37], [6.03, 1.98, 20.48], [6.03, 4.18, 21.79], [3.6, 5.91, 21.89], [0.42, 5.91, 21.89], [2.01, 0.39, 22.04], [0.02, 3.86, 22.21], [0.01, 7.95, 22.24], [4.0, 7.95, 22.24], [4.0, 3.86, 22.21], [6.03, 7.43, 22.47], [4.45, 1.87, 22.61], [7.61, 1.87, 22.61], [2.01, 3.59, 22.68], [2.01, 5.81, 23.9], [2.02, 1.74, 24.17], [4.39, 4.3, 24.25], [7.67, 4.29, 24.25], [3.54, 7.59, 24.38], [0.47, 7.58, 24.38], [6.03, 2.2, 24.4], [6.04, 5.98, 24.27], [6.03, 0.06, 25.53], [3.87, 1.92, 25.8], [0.16, 1.92, 25.8], [2.01, 4.19, 25.58], [7.87, 8.05, 26.31], [0.18, 3.87, 26.26], [3.84, 3.87, 26.26], [4.19, 8.06, 26.31], [6.03, 3.88, 26.46], [4.6, 5.92, 26.75], [7.45, 5.93, 26.75], [6.03, 6.04, 41.11], [4.02, 8.06, 40.02], [6.03, 2.0, 38.83], [6.03, 8.06, 37.62], [4.02, 2.0, 36.42], [6.03, 8.06, 35.31], [6.03, 6.04, 34.12], [4.03, 8.03, 33.01], [6.03, 2.14, 31.78], [6.03, 7.95, 30.82], [4.01, 2.0, 29.62], [6.03, 0.16, 28.56], [6.03, 2.0, 41.11], [4.02, 4.02, 40.02], [6.03, 6.04, 38.83], [6.03, 4.02, 37.62], [4.02, 6.04, 36.42], [6.03, 4.02, 35.31], [6.03, 2.01, 34.12], [4.01, 4.03, 33.04], [6.03, 5.6, 31.5], [6.03, 4.16, 29.46], [3.94, 6.13, 29.38], [6.03, 5.29, 27.39], [2.01, 6.04, 41.11], [0.0, 8.06, 40.02], [2.01, 2.0, 38.83], [2.01, 8.06, 37.62], [0.0, 2.0, 36.42], [2.01, 8.06, 35.31], [2.01, 6.04, 34.12], [8.02, 8.02, 33.01], [2.01, 1.96, 31.83], [2.01, 8.07, 30.56], [0.01, 2.0, 29.62], [2.01, 0.11, 28.25], [2.01, 2.0, 41.11], [0.0, 4.02, 40.02], [2.01, 6.04, 38.83], [2.01, 4.02, 37.62], [0.0, 6.04, 36.42], [2.01, 4.02, 35.31], [2.01, 2.01, 34.12], [0.01, 4.03, 33.04], [2.01, 6.09, 31.81], [2.01, 4.02, 30.74], [0.08, 6.13, 29.38], [2.01, 3.96, 28.47]], "relaxed_positions_A": [[2.01, 2.83, 6.89], [2.01, 4.88, 7.72], [2.01, 0.9, 7.91], [4.58, 3.85, 8.17], [7.47, 3.85, 8.18], [3.65, 6.98, 8.03], [0.37, 6.97, 8.03], [6.03, 1.95, 8.35], [6.03, 5.67, 8.34], [6.03, 7.88, 9.5], [3.65, 1.5, 9.61], [0.38, 1.5, 9.62], [2.01, 4.11, 9.87], [8.03, 7.53, 10.01], [0.01, 3.55, 10.14], [4.01, 3.55, 10.14], [4.03, 7.53, 10.01], [6.03, 2.92, 10.42], [4.5, 5.55, 10.5], [7.57, 5.55, 10.51], [2.01, 7.37, 10.6], [2.01, 1.38, 11.88], [2.01, 5.43, 11.98], [4.42, 7.98, 12.12], [7.64, 7.98, 12.12], [3.59, 3.18, 12.14], [0.43, 3.17, 12.15], [6.03, 5.84, 12.29], [6.03, 1.66, 12.4], [6.03, 3.87, 13.59], [3.58, 5.63, 13.76], [0.44, 5.63, 13.76], [2.01, 0.14, 13.89], [0.0, 3.62, 14.16], [0.0, 7.66, 14.16], [4.02, 7.66, 14.16], [4.02, 3.62, 14.16], [6.03, 7.1, 14.43], [4.46, 1.61, 14.56], [7.6, 1.61, 14.56], [2.01, 3.37, 14.73], [2.01, 5.54, 15.9], [2.01, 1.39, 16.02], [4.46, 4.09, 16.17], [7.6, 4.09, 16.17], [3.58, 7.32, 16.18], [0.44, 7.32, 16.18], [6.03, 1.95, 16.34], [6.03, 5.88, 16.45], [6.03, 8.05, 17.62], [3.58, 1.73, 17.79], [0.44, 1.73, 17.79], [2.01, 4.32, 17.92], [0.0, 7.79, 18.19], [0.0, 3.76, 18.19], [4.02, 3.76, 18.19], [4.02, 7.79, 18.19], [6.03, 3.2, 18.46], [4.46, 5.79, 18.59], [7.6, 5.79, 18.59], [2.01, 7.54, 18.76], [2.01, 1.64, 19.94], [2.01, 5.57, 20.05], [4.46, 0.19, 20.2], [7.6, 0.19, 20.2], [3.58, 3.43, 20.21], [0.44, 3.43, 20.21], [6.03, 6.12, 20.37], [6.03, 1.98, 20.48], [6.03, 4.18, 21.71], [3.58, 5.91, 21.84], [0.44, 5.91, 21.84], [2.01, 0.43, 22.01], [0.01, 3.86, 22.21], [0.01, 7.97, 22.25], [4.01, 7.97, 22.25], [4.0, 3.86, 22.21], [6.03, 7.4, 22.44], [4.49, 1.88, 22.59], [7.57, 1.88, 22.59], [2.01, 3.58, 22.66], [2.01, 5.8, 23.85], [2.01, 1.73, 24.18], [4.4, 4.34, 24.21], [7.66, 4.34, 24.21], [3.54, 7.57, 24.34], [0.48, 7.57, 24.34], [6.03, 2.28, 24.43], [6.03, 6.03, 24.32], [6.03, 0.12, 25.45], [3.87, 1.95, 25.73], [0.15, 1.95, 25.73], [2.01, 4.14, 25.47], [7.86, 8.09, 26.29], [0.21, 3.9, 26.22], [3.81, 3.9, 26.22], [4.2, 8.09, 26.29], [6.03, 3.85, 26.41], [4.64, 5.94, 26.67], [7.41, 5.94, 26.67], [6.03, 6.09, 41.06], [4.02, 8.11, 39.97], [6.03, 2.06, 38.79], [6.03, 8.11, 37.58], [4.02, 2.06, 36.37], [6.03, 8.11, 35.26], [6.03, 6.1, 34.08], [3.99, 8.07, 33.0], [6.03, 2.11, 31.78], [6.03, 7.97, 30.79], [3.97, 2.03, 29.61], [6.03, 0.19, 28.53], [6.03, 2.06, 41.06], [4.02, 4.08, 39.97], [6.03, 6.09, 38.79], [6.03, 4.07, 37.58], [4.02, 6.09, 36.37], [6.03, 4.08, 35.26], [6.03, 2.06, 34.08], [3.98, 4.08, 33.01], [6.03, 5.6, 31.47], [6.03, 4.18, 29.42], [3.91, 6.14, 29.41], [6.03, 5.26, 27.36], [2.01, 6.09, 41.06], [0.0, 8.11, 39.97], [2.01, 2.06, 38.79], [2.01, 8.11, 37.58], [-0.0, 2.06, 36.37], [2.01, 8.11, 35.26], [2.01, 6.1, 34.08], [8.07, 8.07, 33.0], [2.01, 1.98, 31.8], [2.01, 8.09, 30.56], [0.05, 2.03, 29.61], [2.01, 0.1, 28.21], [2.01, 2.06, 41.06], [0.0, 4.08, 39.97], [2.01, 6.09, 38.79], [2.01, 4.07, 37.58], [-0.0, 6.09, 36.37], [2.01, 4.08, 35.26], [2.01, 2.06, 34.08], [0.04, 4.07, 33.01], [2.01, 6.13, 31.78], [2.01, 4.07, 30.72], [0.11, 6.14, 29.41], [2.01, 3.98, 28.46]], "largest_force_eV_per_A": 0.032}, "notes_on_the_results": {"warnings": ["PrScO₃'s bare levels, and so the dipole, are those of its partly filled plane, and may be far from a real surface's. So may the line-up, where the crystals hardly bond.", "The joined cell has rearranged, moving an atom of Si in YSi₂ by 1.4 Å, and another search could end elsewhere."]}, "run_times": ["structure search with the learned potential PET-MAD and D3 (148 atoms): 429 s on 16 vCPUs (AMD EPYC).", "r²SCAN+rVV10 potentials and edges of a bulk crystal in our DFT code (20 atoms): 6 s on 16 vCPUs (AMD EPYC).", "HSE06 band edges of a bulk crystal in our DFT code (20 atoms): 122 s on 60 vCPUs (AMD EPYC).", "r²SCAN+rVV10 relaxation of a slab in our DFT code, 7 runs (48 to 148 atoms): 34 to 1,266 s each on 16 vCPUs (AMD EPYC, Intel Xeon).", "r²SCAN+rVV10 single point of a slab in our DFT code, 7 runs (48 to 148 atoms): 16 to 511 s each on 16 vCPUs (AMD EPYC, Intel Xeon)."]}